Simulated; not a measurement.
{"formula": "Y2CuIn", "space_group": "P4/mmm", "property": "orbital make-up of the electronic states", "method": {"name": "r²SCAN, with Löwdin's projections of the states", "program": "our DFT code", "known_error": "In our tests on 61 crystals, our DFT code and VASP agreed within 0.05 eV on a centre and 1 point on a share nine times in ten, but another choice of orbitals often changes a share by 10 to 60% of itself, and typically moves a centre by 0.1 eV, or by 0.3 for an early metal's d and 0.7 for a metal's p."}, "notes": ["Our DFT code projects the states on free atoms' orbitals, made orthogonal by Löwdin's method, and our own script averages over energy, so counts and shares are approximate.", "A shell's centre is the mean energy of the middle 80% of its filled states, over all its element's atoms, and its marks are the means around their 10% and 90% points. Its count includes its share of the bonds, so a formally empty shell has one too.", "Energies are from the Fermi level, and states are counted down to −12 eV, or −17 for Y 4d, In 5s and In 5p. A shell may have gaps between its marks, so its centre is a mean and needn't be a level. Weight in a distant band can pull a mark far out, and the centre too.", "Densities of states are of both spins, and are converged to about 5%, except beside narrow peaks and in dips. Those at the Fermi level are averaged over about 0.1 eV, so beside a steep edge they take in its tail.", "The rest of the states lies in shells that aren't named, such as most elements' outer s, or in no orbital, as between the atoms. Most metals' empty p shells aren't projected on, so their neighbours' counts and shares take in part of that weight.", "The d shell of Y is wide enough to take in part of the neighbours' states, so its weight in the filled states and at the Fermi level can be too high.", "These states are calculated without spin–orbit coupling, which would split In 5p."], "structure": {"cell": {"a": 3.544, "c": 7.546}, "sites": [["Y", "2g", 0, 0, 0.2232], ["Cu", "1c", 0.5, 0.5, 0], ["In", "1d", 0.5, 0.5, 0.5]], "relaxed_in": "r²SCAN", "starting_structure": "a guess, made by putting other elements into a known structure and scaling its cell"}, "values": {"filled_shells": {"Y 4d": {"electrons_per_atom": 2.1, "centre_eV": -1.99, "lower_mark_eV": -4.7, "upper_mark_eV": -0.3}, "Cu 3d": {"electrons_per_atom": 9.7, "centre_eV": -3.16, "lower_mark_eV": -3.4, "upper_mark_eV": -2.7}, "In 5s": {"electrons_per_atom": 1.2, "centre_eV": -5.8, "lower_mark_eV": -7.4, "upper_mark_eV": -3.1}, "In 5p": {"electrons_per_atom": 2.4, "centre_eV": -2.08, "lower_mark_eV": -5.2, "upper_mark_eV": -0.6}}, "states_at_the_fermi_level_per_eV_per_atom": 0.6, "mean_states_per_eV_per_atom_in_ranges_from_the_fermi_level": {"−1.5 to 0 eV": 0.62, "−0.3 to 0 eV": 0.55, "0 to 0.3 eV": 0.79, "0 to 1.5 eV": 0.77}, "shares_at_the_fermi_level_percent": {"Y 4d": 70, "In 5p": 13, "Cu 3d": 5, "In 5s": 1, "the rest": 11}, "states_at_the_fermi_level_per_eV_per_atom_of_its_element": {"Y 4d": 0.84, "Cu 3d": 0.12, "In 5s": 0.029, "In 5p": 0.33}}, "ground_state": {"method": "r²SCAN", "program": "our DFT code", "energy_above_hull_meV_per_atom": 46, "magnetic_order": "none"}, "notes_on_the_results": {"notes": ["Within 1.5 eV of the Fermi level the density of states, per eV and atom and averaged over about 0.1 eV, is highest (1.46) at the upper end of that range. Within 1.5 eV of the Fermi level it is lowest (0.37) at +0.75 eV."]}, "run_times": {"this_property": ["Our DFT code, r²SCAN single point with density of states (4 atoms, 500 k-points, 3,249-point k-mesh for the density of states): 20 s on 4 vCPUs (AMD EPYC)."]}}